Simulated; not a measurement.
{"reaction": "MoH2Cp2 + HBr → MoHCp2Br + H2", "what": "Protolysis in the gas: the Br of HBr takes the place of H on Mo, and that leaves with its H.", "abbreviations": {"Cp": "cyclopentadienyl, C5H5"}, "about": "One reaction of two uncharged molecules in the gas. The first is a precursor for atomic layer or chemical vapour deposition, a fragment of one or the product of its earlier exchanges, and the other a co-reactant, etchant, by-product or radical that it may meet. Such reactions run where doses overlap, and are only analogues of those on a surface. The reaction was listed by rule, so the same pair may react faster in another way, and its molecules may never have been made. Each is taken as a monomer, though some, such as BH3 and many of Al's, dimerise. Formulas show which atoms are joined, and no multiple bonds.", "method": {"program": "PySCF 2.15.1, in Gaussian basis sets with density fitting. Elements beyond Kr have scalar-relativistic core potentials, and lighter ones no relativity.", "search": "The learned potential OrbMol-v2 searched each molecule's shapes, conformers and spins. It sought the path from random guesses with the bonds half made, and by drawing the free molecules together, and followed each saddle down on both sides. Isomers of one complex are taken to interconvert freely.", "structures": "The lowest few forms of each molecule and the lowest path's saddles were relaxed in ωB97X-D3(BJ), in def2-TZVP with def2-SVP on C and H. So were that path's intermediates, and the reactants' complex and the deepest one where the potential binds them by over 34 kJ/mol, in one whole spin. That functional also gave the harmonic vibrations (by finite differences), the dipoles, the Mayer bond orders and the Hirshfeld charges, whose free atoms are spherical, spin-restricted Hartree–Fock ones.", "energies": "Single points on those structures in def2-TZVPD, with no counterpoise correction. ωB97M-V is the main method, and each molecule has the spin that is lowest in it. Open shells are unrestricted, and so is a singlet saddle, pair's complex or molecule with a partly filled d shell, where ωB97X-D3(BJ) finds that lower. Those states were tested for stability only in that functional, from which the others start. The d⁰ molecules of Cr, Ru and Os were tested too, unless a doubt says otherwise, but are taken as open shells only where all four functionals prefer that by 8 kJ/mol or more, since exact exchange favours it. Other singlet molecules are restricted and untested. r²SCAN has no exact exchange, and usually puts barriers too low. Spin–orbit coupling is left out, but for the levels of free O, OH and halogen atoms, which are from separate first-order PBE0 runs in our DFT code.", "thermal_terms": "Ideal gases at 1 bar, of rigid rotors with unscaled harmonic vibrations, each in one conformer. The entropy of modes under about 100 cm⁻¹ is damped by Grimme's formula. All the methods share these terms.", "rates": "Transition-state theory from the free reactants over each saddle, with Eckart's tunnelling. That is in series with their meeting, as hard spheres 5 Å across, and with the products' parting, by detailed balance with such a meeting (or for a single product, with its falling apart at kT/h). They're forward rates, in the limit of high pressure, with any complex in a steady state. An error of 10 kJ/mol changes one eightfold at 300 °C. The shared entropies' error can be tenfold too, and isn't in the spread."}, "known_errors": ["Against measurements on small molecules, ωB97M-V missed three of our five marks. Its reaction enthalpies are off by 7 kJ/mol on average (8%) in 27 cases with no transition metal, which passed, and by 20 (24%) in 14 with one, which missed. Its 16 rates of abstraction are off threefold on average, which passed. Its 12 other rates are off twentyfold, and their changes between like cases by 106%, which missed. The worst are its only two of transition metals: Ti(NMe2)4 with NH3 is ten million times too slow, for no known reason, and Fe(CO)4 with H2, which changes spin, 20,000 times too fast. Its 20 activation energies are off by 7 kJ/mol (42%), which missed. In that order CCSD(T), which lacks that Ti case, is off by 6%, 16%, elevenfold, eightfold and 21%. Four more cases have no calculated rate. Nearly all the rates are of silanes and germanes, and none is of Mo, W, Ru, Rh or Ir, nor of an exchange between centres, a silylation, an addition to an oxo or a transfer of O.", "In 47 random cases with a rate, most of them small, a separate search from other random starts gave one over ten times higher in 1 (2%), by 300,000 times, and over ten times lower in 2.", "DFT refines only the potential's lowest saddle for a stage, unless that fails. "], "molecules": {"MoH2Cp2": {"spin": "singlet", "reacting_bonds": ["Mo–H 1.67 Å, order 0.84"], "charges_e": ["Mo +0.35"], "dipole_D": 1.38, "symmetry_number": 2}, "HBr": {"spin": "singlet", "reacting_bonds": ["H–Br 1.42 Å, order 0.99"], "dipole_D": 0.95, "symmetry_number": 1}, "MoHCp2Br": {"spin": "singlet", "reacting_bonds": ["Mo–Br 2.60 Å, order 0.81"], "charges_e": ["Mo +0.42"], "dipole_D": 5.43, "symmetry_number": 1}, "H2": {"spin": "singlet", "reacting_bonds": ["H–H 0.76 Å, order 1.00"], "dipole_D": 0.0, "symmetry_number": 2}}, "reaction_enthalpy_at_298_K_kJ_mol": {"ωB97M-V": -65.1, "PW6B95-D3(BJ)": -73.1, "PBE0-D3(BJ)": -65.1, "r²SCAN-D4": -68.5, "range": "8.0 kJ/mol, 12% of their mean size", "signs": "agree"}, "of_which_zero_point_kJ_mol": -5.0, "reaction_entropy_at_298_K_J_mol_K": -24.3, "ωB97M-V_reaction_free_energy_at_1_bar_kJ_mol": {"100 °C": -55.8, "200 °C": -53.3, "300 °C": -51.0, "400 °C": -48.7}, "paths": [{"whole_spin": "singlet", "tries": 232, "path": "The lowest found. A lower one may exist.", "stages": [{"saddle_between": "the reactants' complex and the products' complex, by descents on the potential, whose saddle is like this one", "imaginary_mode_cm-1": "604i", "enthalpy_over_the_free_reactants_at_298_K_kJ_mol": {"ωB97M-V": 82.0, "PW6B95-D3(BJ)": 70.7, "PBE0-D3(BJ)": 80.0, "r²SCAN-D4": 74.8, "range": "11.3 kJ/mol, 15% of their mean size", "signs": "agree"}, "of_which_zero_point_kJ_mol": 3.8, "entropy_at_298_K_J_mol_K": -134.1, "parting": ["Mo–H 2.38 Å, order 0.18", "H–Br 2.41 Å, order 0.04"], "forming": ["Mo–Br 3.31 Å, order 0.35", "H–H 0.78 Å, order 0.79"], "other_bonds_between_the_two": ["Mo–H 2.42 Å, order 0.16"], "charge_on_the_first_reactants_atoms_e": 0.57, "structure_Å": "Mo 0.00 0.00 0.00; C 2.21 0.10 0.01; H 2.82 0.07 0.91; C 1.82 -1.01 -0.80; H 2.06 -2.05 -0.61; C 1.12 -0.52 -1.95; H 0.63 -1.10 -2.73; C 1.10 0.89 -1.86; H 0.55 1.54 -2.54; C 1.76 1.29 -0.67; H 1.92 2.31 -0.34; C -2.10 -0.70 0.74; H -2.99 -0.22 0.34; C -1.45 -1.79 0.13; H -1.79 -2.30 -0.77; C -0.25 -2.03 0.87; H 0.45 -2.85 0.70; C -0.15 -1.07 1.93; H 0.60 -1.03 2.71; C -1.32 -0.24 1.84; H -1.58 0.57 2.51; H 0.23 1.25 1.05; H -1.12 2.10 -0.10; Br -2.17 0.30 -2.48; H -1.47 1.78 -0.72"}], "lowest_complexes_found": [{"what": "the reactants' complex", "enthalpy_over_the_free_reactants_at_298_K_kJ_mol": {"ωB97M-V": -32.4, "PW6B95-D3(BJ)": -34.0, "PBE0-D3(BJ)": -40.3, "r²SCAN-D4": -38.9, "range": "7.9 kJ/mol, 22% of their mean size", "signs": "agree"}, "entropy_at_298_K_J_mol_K": -130.9, "parting": ["Mo–H 1.68 Å, order 0.81", "H–Br 1.47 Å, order 0.86"], "forming": ["Mo–Br 4.02 Å, order 0.05", "H–H 1.64 Å, order 0.05"], "charge_on_the_first_reactants_atoms_e": 0.1}]}], "rates": {"°C": [100, 200, 300, 400], "log10_rate_constant_cm3_per_molecule_and_s": {"ωB97M-V": [-24.8, -22.3, -20.6, -19.4], "PW6B95-D3(BJ)": [-23.3, -21.0, -19.6, -18.5], "PBE0-D3(BJ)": [-24.6, -22.1, -20.4, -19.2], "r²SCAN-D4": [-23.8, -21.5, -19.9, -18.8], "range": [1.5, 1.3, 1.0, 0.9]}, "ωB97M-V_log10_chance_per_collision": [-15.3, -12.8, -11.1, -10.0], "ωB97M-V_limited_at_300_°C_by": "a saddle", "ωB97M-V_tunnelling_factor_at_the_highest_saddle": [1.3, 1.2, 1.1, 1.1]}, "run_times": ["search over shapes, conformers and spins, with the learned potential OrbMol-v2, 4 runs (2 to 23 atoms): 12 to 129 s each on 4 vCPUs (AMD EPYC, Intel Xeon).", "ωB97X-D3(BJ) relaxations and vibrations, and single points in four functionals, in PySCF, 2 runs (23 atoms): 2,501 to 5,564 s each on 8 vCPUs (AMD EPYC).", "ωB97X-D3(BJ) relaxations and vibrations, and single points in four functionals, in PySCF, 2 runs (2 atoms): 8 to 10 s each on 4 vCPUs (AMD EPYC).", "search for a reaction's path, with the learned potential OrbMol-v2, 2 runs (25 atoms): 1,039 to 2,231 s each on 16 vCPUs (AMD EPYC).", "ωB97X-D3(BJ) saddle search and vibrations, and single points in four functionals, in PySCF (25 atoms): 1,663 s on 16 vCPUs (AMD EPYC).", "ωB97X-D3(BJ) relaxation of a complex, its vibrations, and single points in four functionals, in PySCF (25 atoms): 2,647 s on 16 vCPUs (Intel Xeon)."]}